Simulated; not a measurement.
{"series": "Local modes of O_P in zinc-blende GaP, by charge", "what_changes": "the charge", "about": "These values are gathered from the members' own records, and the series may have further members that aren't given here. A pair of members is compared in the methods that have both. The methods disagree on it if two put it in opposite orders, each by more than any stated margin, and it's otherwise too close to tell if one is within that margin. Signs are counted likewise. A percentage is null where the mean size is within the margin. Agreement between methods doesn't show that they're right.", "quantities": [{"quantity": "the harmonic wavenumber of the highest local vibrational mode of the defect's light atoms and their neighbours, in cm⁻¹", "methods_and_checks": ["Plane-wave PAW DFT in VASP, by finite displacements, in cells of 64 to 224 sites. Each method relaxes the defect itself, on one fixed lattice. A mode counts as local only outside the host's phonon bands, so a defect with none may still vibrate faster than one whose mode lies in a gap between them. Another method's value is for the mode that is highest in r²SCAN, though it may not be that method's own highest. It's r²SCAN's value times their ratio, which may be from a smaller cell or fewer k-points. A small v is a vacancy. For modes of heavier atoms, r²SCAN passed a check against 45 measured lines in semiconductors, with none in an oxide. It found no mode for one. Its harmonic values of the rest were 2.0% off on average and 9% at worst, and its changes between defects in one host were 8% off, with the right sign in 269 of the 270 that were over 3%. HSE06 was about 2% off, and PBEsol and RPBE 3 to 4% too low."], "members": [{"member": "-1", "note": "In r²SCAN it lies 35% above the host's phonon bands. The light atom with the largest share is O (90%), which is nearest to Ga at 1.92 Å and Ga at 1.92 Å.", "r²SCAN": 539.0, "HSE06": 538.0, "PBEsol": 510.0, "RPBE": 513.0}, {"member": "0", "note": "In r²SCAN it lies 3% above the host's phonon bands, but so near them that the longest longitudinal optical waves, which the cell lacks, may reach it. The light atom with the largest share is O (77%), which is nearest to Ga at 2.01 Å and Ga at 2.01 Å.", "r²SCAN": 409.0, "HSE06": 403.0}, {"member": "+1", "note": "In r²SCAN it lies 4% above the host's phonon bands, but so near them that the longest longitudinal optical waves, which the cell lacks, may reach it. The light atom with the largest share is O (60%), which is nearest to Ga at 2.03 Å and Ga at 2.03 Å.", "r²SCAN": 414.0, "HSE06": 423.0, "PBEsol": 400.0}], "agreement": {"margin": 10.0, "all methods": {"on_each_member's_sign": {"agree": 3, "disagree": 0}, "on_each_pair's_order": {"agree": 2, "disagree": 0, "too_close_to_tell": 1}}, "HSE06 against r²SCAN": {"on_each_member's_sign": {"agree": 3, "disagree": 0}, "on_each_pair's_order": {"agree": 2, "disagree": 0, "too_close_to_tell": 1}, "mean_difference": 0.667, "mean_absolute_difference_as_percent_of_the_mean_size": 1.2, "mean_absolute_difference_in_changes_between_members_as_percent_of_their_mean_size": 11.5}, "PBEsol against r²SCAN": {"on_each_member's_sign": {"agree": 2, "disagree": 0}, "on_each_pair's_order": {"agree": 1, "disagree": 0}, "mean_difference": -21.5, "mean_absolute_difference_as_percent_of_the_mean_size": 4.5, "mean_absolute_difference_in_changes_between_members_as_percent_of_their_mean_size": 12.0}}}]}